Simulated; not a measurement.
{"formula": "CaRuF5", "space_group": "P2_1/c", "property": "Bader charges", "method": {"name": "r²SCAN, with Bader's analysis of the density", "program": "our DFT code", "known_error": "In our tests on over 100 crystals, our DFT code's and VASP's mean charges of an element differed by 0.01 e in the median, and by about 0.3 e at most, in perchlorates, where our DFT code's match a calculation with all the electrons."}, "notes": ["Sites are numbered by element in the order of the structure's list, and are given only where an element's atoms differ by 0.05 e or more.", "A Bader charge is not an oxidation state: in a salt it's usually smaller, and in an alloy it also counts how the atoms share the space.", "Our own script averages the atoms' charges, and gives any maximum of the density on a bond between two like atoms of a non-metal or metalloid to those atoms.", "The remaining notes are on the crystal's structure and ground state.", "r²SCAN can choose the wrong magnetic order, or give one to a crystal that really has none."], "caution": "The crystal's structure or ground state is in some doubt; see the notes after the results.", "values": {"mean_charges_e": {"Ca": 1.71, "Ru": 1.83, "F": -0.71}, "charges_of_unlike_sites_e": {"F1": -0.74, "F2": -0.73, "F3": -0.69, "F4": -0.68, "F5": -0.7}, "mean_basin_volumes_Å3": {"Ca": 11.8, "Ru": 12.7, "F": 15.3}}, "structure": {"cell": {"a": 5.458, "b": 10.388, "c": 7.608, "beta": 109.69}, "sites": [["Ca", "4e", 0.0371, 0.0204, 0.2573], ["Ru", "4e", 0.388, 0.2467, 0.6017], ["F", "4e", 0.0913, 0.1211, 0.5558], ["F", "4e", 0.1398, 0.1091, -0.0015], ["F", "4e", 0.3169, 0.6389, 0.3593], ["F", "4e", 0.3744, 0.1781, 0.3475], ["F", "4e", 0.3818, 0.6027, 0.7937]], "relaxed_in": "r²SCAN", "starting_structure": "a guess, made by putting other elements into another crystal's structure, and relaxing or resizing it with learned potentials"}, "ground_state": {"method": "r²SCAN", "program": "our DFT code", "energy_above_hull_meV_per_atom": 38, "magnetic_order": "antiferromagnetic", "kind_of_order_is_decided_in_this_method": false}, "notes_on_the_results": {"notes": ["The remaining notes are on the crystal's structure and ground state.", "The magnetic order is undecided, since the lowest states are too close to rank with confidence.", "The gap depends on the order: in r²SCAN and on the same k-points, another state, with a net moment of 0.5 μB per formula unit, has a gap that is 0.13 eV narrower.", "Without a U, the gap in r²SCAN of a compound with moments on an open d shell can be several times too narrow.", "The ground state leaves out spin–orbit coupling, which is strong on Ru, and can change or remove the moments, and with them the order and any gap."]}, "run_times": {"this_property": ["Our DFT code, r²SCAN single point with Bader charges (28 atoms, 90 k-points, spin-polarised): 66 s on 16 vCPUs (AMD EPYC)."]}}